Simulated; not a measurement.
{"series": "Wet etching by HF₂⁻, with 2 further water molecules: Si–NHSiH₃, with NH₂ or F on the centre", "what_changes": "the number of F groups on the centre", "about": "These values are gathered from the members' own records, and the series may have further members that aren't given here. A pair of members is compared in the methods that have both. The methods disagree on it if two put it in opposite orders, each by more than any stated margin, and it's otherwise too close to tell if one is within that margin. Signs are counted likewise. A percentage is null where the mean size is within the margin. Agreement between methods doesn't show that they're right.", "quantities": [{"quantity": "the free-energy barrier at 25 °C, in kJ/mol, as the largest rise from the separate reactants, their complex or an intermediate", "methods_and_checks": ["Each cluster is a free molecule, whose name gives the bond that breaks after a dash, or as atoms 1 and 2 of its SMILES, and one step's rate isn't a film's etch rate. The functionals' values are def2-TZVPD single points by PySCF 2.15.1, in SMD water unless another continuum is named, on B3LYP-D4's structures, which a learned potential proposed, and with B3LYP-D4's vibrations. Any CCSD(T) is Psi4 1.11's DLPNO, with MP2's correction to the basis limit and ωB97M-V's solvation. The separate reactants are the cluster alone, and the etchant with its waters, each at 1 mol/L but for water, which is pure. Every method's barrier is along the path whose top is the lowest found by ωB97M-V, though it may start from a minimum beside that path, and every method's highest free energy is on that same path, which needn't be the lowest by the other methods. These calculations missed their check against measurements. ωB97M-V's barriers are 13 kJ/mol (17%) off on average for molecules in water, and order 49 of 53 clearly different pairs rightly, but its differences are about as far off as the measured ones are large. Against films' etch rates it's 27 kJ/mol (30%) off for Si, Ge and their compounds, and 44 (54%) too low for metals' oxides. It orders only 24 of 35 clear pairs of films rightly, and wrongly makes nitride faster than silica in dilute HF, and Ge slower than Si in H₂O₂."]}, {"quantity": "the path's highest free energy above the separate reactants at 25 °C, in kJ/mol", "methods_and_checks": ["Each cluster is a free molecule, whose name gives the bond that breaks after a dash, or as atoms 1 and 2 of its SMILES, and one step's rate isn't a film's etch rate. The functionals' values are def2-TZVPD single points by PySCF 2.15.1, in SMD water unless another continuum is named, on B3LYP-D4's structures, which a learned potential proposed, and with B3LYP-D4's vibrations. Any CCSD(T) is Psi4 1.11's DLPNO, with MP2's correction to the basis limit and ωB97M-V's solvation. The separate reactants are the cluster alone, and the etchant with its waters, each at 1 mol/L but for water, which is pure. Every method's barrier is along the path whose top is the lowest found by ωB97M-V, though it may start from a minimum beside that path, and every method's highest free energy is on that same path, which needn't be the lowest by the other methods. These calculations missed their check against measurements. ωB97M-V's barriers are 13 kJ/mol (17%) off on average for molecules in water, and order 49 of 53 clearly different pairs rightly, but its differences are about as far off as the measured ones are large. Against films' etch rates it's 27 kJ/mol (30%) off for Si, Ge and their compounds, and 44 (54%) too low for metals' oxides. It orders only 24 of 35 clear pairs of films rightly, and wrongly makes nitride faster than silica in dilute HF, and Ge slower than Si in H₂O₂."], "members": [{"member": "Si(NH₂)₂F–NHSiH₃", "ωB97M-V": 56.3, "PBE0-D3(BJ)": 56.2, "r²SCAN-D4": 50.3, "LC-ωPBE-D3(BJ)": 61.5, "CCSD(T)": 61.7, "ωB97M-V in C-PCM": 57.6}, {"member": "SiF₃–NHSiH₃", "ωB97M-V": 29.7, "PBE0-D3(BJ)": 34.1, "r²SCAN-D4": 23.0, "LC-ωPBE-D3(BJ)": 37.0, "CCSD(T)": 36.0, "ωB97M-V in C-PCM": 31.7}], "agreement": {"margin": 4.0, "all methods": {"on_each_member's_sign": {"agree": 2, "disagree": 0}, "on_each_pair's_order": {"agree": 1, "disagree": 0}}, "PBE0-D3(BJ) against ωB97M-V": {"on_each_member's_sign": {"agree": 2, "disagree": 0}, "on_each_pair's_order": {"agree": 1, "disagree": 0}, "mean_difference": 2.15, "mean_absolute_difference_as_percent_of_the_mean_size": 5.2, "mean_absolute_difference_in_changes_between_members_as_percent_of_their_mean_size": 16.9}, "r²SCAN-D4 against ωB97M-V": {"on_each_member's_sign": {"agree": 2, "disagree": 0}, "on_each_pair's_order": {"agree": 1, "disagree": 0}, "mean_difference": -6.35, "mean_absolute_difference_as_percent_of_the_mean_size": 14.8, "mean_absolute_difference_in_changes_between_members_as_percent_of_their_mean_size": 2.6}, "LC-ωPBE-D3(BJ) against ωB97M-V": {"on_each_member's_sign": {"agree": 2, "disagree": 0}, "on_each_pair's_order": {"agree": 1, "disagree": 0}, "mean_difference": 6.25, "mean_absolute_difference_as_percent_of_the_mean_size": 14.5, "mean_absolute_difference_in_changes_between_members_as_percent_of_their_mean_size": 7.9}, "CCSD(T) against ωB97M-V": {"on_each_member's_sign": {"agree": 2, "disagree": 0}, "on_each_pair's_order": {"agree": 1, "disagree": 0}, "mean_difference": 5.85, "mean_absolute_difference_as_percent_of_the_mean_size": 13.6, "mean_absolute_difference_in_changes_between_members_as_percent_of_their_mean_size": 3.4}, "ωB97M-V in C-PCM against ωB97M-V": {"on_each_member's_sign": {"agree": 2, "disagree": 0}, "on_each_pair's_order": {"agree": 1, "disagree": 0}, "mean_difference": 1.65, "mean_absolute_difference_as_percent_of_the_mean_size": 3.8, "mean_absolute_difference_in_changes_between_members_as_percent_of_their_mean_size": 2.6}}}]}